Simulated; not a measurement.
{"series": "Adsorption of compounds of Al on fluorinated wurtzite ZnO(0001), with 5.6 bridging F per nm²", "what_changes": "the ligands", "about": "These values are gathered from the members' own records, and the series may have further members that aren't given here. A pair of members is compared in the methods that have both. The methods disagree on it if two put it in opposite orders, each by more than any stated margin, and it's otherwise too close to tell if one is within that margin. Signs are counted likewise. A percentage is null where the mean size is within the margin. Agreement between methods doesn't show that they're right.", "quantities": [{"quantity": "adsorption energy, in eV", "methods_and_checks": ["Plane-wave PAW DFT, with one adsorbate in a periodic slab's cell. A learned potential proposed the poses, r²SCAN+rVV10 relaxed the best, and the other functionals took its lowest structure, which they relaxed again on metals and left as it was elsewhere, so another form may be lower in them. Each value is for the lowest structure found in which the adsorbate stays whole, counted from the clean slab and the free adsorbate, and is negative for binding. A member that reacted in every start, or in effect in its lowest structure, is missing. Reactions weren't searched for and no barrier was calculated, so a member with no remark on a lower product may be only metastable too. Members can also differ in their cell, as each one's coverage shows, and unlike surfaces in their slab's thickness and in how fully they're ended."], "members": [{"member": "AlCl3", "note": "0.9 per nm²; Al bonded to the surface's F at 1.73 Å, with 1 Al–Cl bond much stretched, with 4 Zn–F bonds of the slab opened; counted from the monomer, though its vapour can be largely dimers; the search also met a lower product of a reaction, at -4.18 eV in r²SCAN+rVV10; its class is unchecked against measurements; its own record has a doubt", "r²SCAN+rVV10": -3.68, "rev-vdW-DF2": -3.25, "RPBE-D3": -3.21, "HSE06-D3": -3.8, "ωB97M-V": -3.62}, {"member": "AlMe2Cl", "note": "0.9 per nm²; Al bonded to the surface's F at 1.75 Å, with 4 Zn–F bonds of the slab opened; counted from the monomer, though its vapour can be largely dimers; the search also met a lower product of a reaction, at -3.56 eV in r²SCAN+rVV10; its class is unchecked against measurements", "r²SCAN+rVV10": -2.56, "rev-vdW-DF2": -2.19, "RPBE-D3": -2.21, "HSE06-D3": -2.59, "ωB97M-V": -2.49}, {"member": "AlMe3", "note": "0.9 per nm²; Al bonded to the surface's F at 1.76 Å, with 2 Zn–F bonds of the slab opened; counted from the monomer, though its vapour can be largely dimers; the search also met a lower product of a reaction, at -3.16 eV in r²SCAN+rVV10; its class is unchecked against measurements", "r²SCAN+rVV10": -2.03, "rev-vdW-DF2": -1.6, "RPBE-D3": -1.8, "HSE06-D3": -1.95, "ωB97M-V": -1.89}], "agreement": {"margin": 0.05, "all methods": {"on_each_member's_sign": {"agree": 3, "disagree": 0}, "on_each_pair's_order": {"agree": 3, "disagree": 0}}, "rev-vdW-DF2 against r²SCAN+rVV10": {"on_each_member's_sign": {"agree": 3, "disagree": 0}, "on_each_pair's_order": {"agree": 3, "disagree": 0}, "mean_difference": 0.41, "mean_absolute_difference_as_percent_of_the_mean_size": 14.9, "mean_absolute_difference_in_changes_between_members_as_percent_of_their_mean_size": 3.6}, "RPBE-D3 against r²SCAN+rVV10": {"on_each_member's_sign": {"agree": 3, "disagree": 0}, "on_each_pair's_order": {"agree": 3, "disagree": 0}, "mean_difference": 0.35, "mean_absolute_difference_as_percent_of_the_mean_size": 12.7, "mean_absolute_difference_in_changes_between_members_as_percent_of_their_mean_size": 14.5}, "HSE06-D3 against r²SCAN+rVV10": {"on_each_member's_sign": {"agree": 3, "disagree": 0}, "on_each_pair's_order": {"agree": 3, "disagree": 0}, "mean_difference": -0.0233, "mean_absolute_difference_as_percent_of_the_mean_size": 2.8, "mean_absolute_difference_in_changes_between_members_as_percent_of_their_mean_size": 12.1}, "ωB97M-V against r²SCAN+rVV10": {"on_each_member's_sign": {"agree": 3, "disagree": 0}, "on_each_pair's_order": {"agree": 3, "disagree": 0}, "mean_difference": 0.09, "mean_absolute_difference_as_percent_of_the_mean_size": 3.3, "mean_absolute_difference_in_changes_between_members_as_percent_of_their_mean_size": 4.8}}}]}